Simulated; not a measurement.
{"material": "P-62m Pd₂Si(11-21) on P3₁21 Te(10-10)", "family": "metals on semiconductors and insulators", "design": {"substrate": "Te", "film": "Pd2Si", "fit": 1}, "method": "One abrupt interface between two stoichiometric slabs in vacuum, at 0 K, with the film strained to the substrate. Indices are on the axes of each space group's standard setting. Each crystal was relaxed beforehand in r²SCAN+rVV10 in VASP. The learned potential PET-MAD ranked its faces and endings, and with D3 chose the arrangement, and but for magnetic metals and some other magnets set the film's thinning and inner displacements and each slab's far face, which DFT holds as they are. r²SCAN+rVV10 in our DFT code (PAW, 480 eV, dipole correction) relaxed up to 6 Å on each side of the interface, and the same atoms of each slab alone, for up to three pairs of endings. The values are those of the pair with the highest work of separation less the cost of its two cuts, which is the potential's less what the bare slabs gain in DFT. Band edges are those of the unstrained bulk crystals in HSE06, plus any spin–orbit shift from r²SCAN in VASP, lined up by the atoms' potentials in each slab's middle, and followed to the interface along any field there.", "check_against_measurements": {"summary": "The barriers were compared with published measurements on 249 pairs, whatever face was measured and with a pair's two barriers related by its measured gap, and were 0.45 eV off for electrons and 0.53 for holes (root mean square), with the largest misses on wide gaps. Their differences between two substrates under one metal beat predicting none, though for electrons only narrowly without the gaps of over 5 eV, but those between two metals on one substrate didn't: they were 0.44 eV off against 0.38, though 70% of those measured at 0.2 eV or more had the right sign. The works were compared with those of 62 pairs, mostly from liquid drops on ceramics or glass and then raised by 28% (the median by which the solid metals' calculated surface energies exceed their liquids' measured surface tensions), and were 0.76 J/m² too high on average, most of all on nitrides, SiC and diamond, and their differences were worse than predicting none (1.04 against 0.54 J/m²). The dipole is unchecked. Where two metals' barriers were calculated to differ by 0.65 eV or more, the measured difference was typically a third of that, so a ranking of metals is the calculation's, and may not hold in real contacts. The 25 electron barriers that were calculated at 0.6 eV or less, with 1.5 eV or more for holes, were 0.5 eV too low on average. About a fifth of the library was added after this comparison: most of its magnets, ordered alloys and semimetals, every crystal of over 24 atoms, and those with Pr, Nd or a noble gas. Eleven electron barriers with those metals, seven of them Cr's, were then 0.77 eV off, or 0.43 without Cr on BN, which was 2.2 eV too low. Three more were stopped unfinished.", "properties": {"electron barrier": {"bar": "missed, with an error in a change of substrate of 0.63 eV, against a bar of 0.40 and 1.31 for predicting no change", "least_change_taken_as_resolved": "0.65 eV"}, "hole barrier": {"bar": "missed, with an error in a change of substrate of 0.80 eV, against a bar of 0.40 and 1.71 for predicting no change", "least_change_taken_as_resolved": "0.8 eV"}}, "failed": {"a barrier's change between two metals on one substrate": "an error of 0.44 eV, against a bar of 0.40 and 0.38 for predicting no change", "work of separation": "an error in a change of 1.04 J/m², against a bar of 0.45 and 0.54 for predicting no change"}}, "known_limit": "Against measurements of liquid metals on crystals with a gap, this method's works of separation did worse than predicting no change. They are those of ideal, clean faces, and can be many times the measured ones, above all on diamond, SiC and nitrides.", "warnings": ["Nothing tests how far the two crystals would react in time, or whether this interface could be grown. Other faces, endings or oxygen contents can give very different values."], "caution": "Some of these results are doubtful; see the notes after them.", "substrate": {"formula": "Te", "space_group": "P3_121", "lattice_lengths_A": [4.467, 4.467, 5.95], "face": "(10-10)", "cells_in_the_ending": 1, "outer_planes_before_relaxing": "Te, Te at 1.0 Å, Te at 2.1 Å", "hse06_gap_eV": 0.41, "r2scan_rvv10_gap_without_spin_orbit_coupling_eV": 0.34, "spin_orbit_coupling_included": true, "bare_ionisation_energy_eV": 4.7, "bare_electron_affinity_eV": 4.29}, "film": {"formula": "Pd2Si", "space_group": "P-62m", "lattice_lengths_A": [6.466, 6.466, 3.492], "face": "(11-21)", "cells_in_the_ending": 1, "outer_planes_before_relaxing": "Pd₂Si₂, Pd₃ at 0.6 Å, PdSi at 1.2 Å, Pd₂Si₂ at 2.5 Å", "on_the_relaxed_bare_face": "each element's outermost atom lies at a depth of 0.0 Å for Si and 0.0 Å for Pd", "note": "The lattice lengths are the unstrained crystal's, and the bare levels the strained film's.", "bare_work_function_eV": 5.11}, "fit": "2 cells of Pd₂Si(11-21) on 4 of Te(10-10), with [1-213] along [1-21-3], in 106.3 Å² and 162 atoms; the film is strained by +3.3% and −3.4% in the plane and −0.2% along its normal", "values": {"electron_barrier_eV": 0.25, "hole_barrier_eV": 0.16, "work_of_separation_J_per_m2": 1.04, "shortest_distance_across_A": 2.63, "interface_dipole_eV": 0.57}, "standard_errors": {}, "definitions": {"electron_barrier_eV": "The substrate's conduction edge less the Fermi level.", "hole_barrier_eV": "The Fermi level less the substrate's valence edge.", "work_of_separation_J_per_m2": "The energy to part the interface into two relaxed slabs, with the film still strained.", "shortest_distance_across_A": "The shortest distance between an atom of the substrate and one of the film.", "interface_dipole_eV": "How far joining raises the film's levels against the substrate's, from where a common vacuum level puts them."}, "search": ["the learned potential PET-MAD, with D3's dispersion, relaxed 32 placings, and has a work of separation of 1.21 J/m² for this one", "Te ends, before relaxing and in one cell of its face, in Te, Te at 1.0 Å, Te at 2.1 Å", "Pd₂Si ends, before relaxing and in one cell of its face, in Pd₂Si₂, Pd₃ at 0.6 Å, PdSi at 1.2 Å, Pd₂Si₂ at 2.5 Å"], "other_endings": [], "bonding": "shortest distance across 2.63 Å (Pd–Te, the film's atom first); contacts within 1.17 times their covalent radii and 0.7 Å of both atoms' shortest: Pd–Te 10.3 per nm² at 2.63–3.15 Å, Si–Te 2.8 per nm² at 2.67–2.91 Å", "structure": {"cell_A": [[4.467, 5.95, 0.0], [-13.4, 5.95, 0.0], [0.0, 0.0, 48.0]], "symbols": "Te Te Te Te Te Te Te Te Te Te Te Te Te Te Te Te Te Te Te Te Te Te Te Te Te Te Te Te Te Te Te Te Te Te Te Te Te Te Te Te Te Te Te Te Te Te Te Te Te Te Te Te Te Te Te Te Te Te Te Te Te Te Te Te Te Te Te Te Te Te Te Te Si Pd Pd Pd Pd Pd Pd Si Si Si Pd Pd Pd Pd Pd Pd Si Si Si Pd Pd Pd Pd Pd Pd Si Si Si Pd Pd Pd Pd Pd Pd Si Si Si Pd Pd Pd Pd Pd Pd Si Si Si Pd Pd Pd Pd Pd Pd Si Si Si Pd Pd Pd Pd Pd Pd Si Si Si Pd Pd Pd Pd Pd Pd Si Si Si Pd Pd Pd Pd Pd Pd Si Si Si Pd Pd Pd Pd Pd Pd Si Si", "substrate_atoms": 72, "positions_from_the_learned_potential_A": [[-6.18, 5.84, 7.19], [-7.86, 7.85, 8.1], [-6.12, 9.83, 9.22], [-8.36, 5.94, 11.11], [-5.65, 7.93, 12.12], [-8.34, 9.92, 13.15], [-6.11, 5.95, 14.97], [-7.88, 7.93, 15.99], [-6.11, 9.92, 17.02], [-8.34, 5.95, 18.83], [-5.65, 7.93, 19.86], [-8.34, 9.92, 20.89], [-6.11, 5.95, 22.7], [-7.88, 7.93, 23.73], [-6.18, 9.94, 24.77], [-8.93, 6.17, 27.55], [-5.97, 7.62, 27.61], [-8.51, 9.85, 28.82], [-1.72, 5.84, 7.19], [-3.4, 7.85, 8.1], [-6.12, 3.88, 9.22], [-3.89, 5.94, 11.11], [-1.18, 7.93, 12.12], [-8.34, 3.97, 13.15], [-1.64, 5.95, 14.97], [-3.42, 7.93, 15.99], [-6.11, 3.97, 17.02], [-3.87, 5.95, 18.83], [-1.18, 7.93, 19.86], [-8.34, 3.97, 20.89], [-1.64, 5.95, 22.7], [-3.42, 7.93, 23.73], [-6.17, 4.0, 24.77], [-3.94, 5.9, 26.38], [-1.78, 7.04, 28.91], [-3.72, 9.38, 28.2], [-10.65, 5.84, 7.19], [1.07, 1.9, 8.1], [2.82, 3.88, 9.22], [-12.83, 5.94, 11.11], [-10.12, 7.93, 12.12], [0.59, 3.97, 13.15], [-10.57, 5.95, 14.97], [1.05, 1.98, 15.99], [2.83, 3.97, 17.02], [-12.81, 5.95, 18.83], [-10.12, 7.93, 19.86], [0.59, 3.97, 20.89], [-10.57, 5.95, 22.7], [1.05, 1.98, 23.73], [2.9, 3.92, 24.73], [-13.18, 6.1, 26.77], [-11.13, 8.27, 27.93], [0.06, 4.16, 28.31], [2.75, 5.84, 7.19], [-3.4, 1.9, 8.1], [-1.65, 3.88, 9.22], [0.57, 5.94, 11.11], [-1.18, 1.98, 12.12], [-3.87, 3.97, 13.15], [2.83, 5.95, 14.97], [-3.42, 1.98, 15.99], [-1.64, 3.97, 17.02], [0.59, 5.95, 18.83], [-1.18, 1.98, 19.86], [-3.87, 3.97, 20.89], [2.83, 5.95, 22.7], [-3.42, 1.98, 23.73], [-1.65, 4.1, 24.89], [0.4, 6.13, 26.23], [-1.99, 1.52, 27.78], [-4.43, 3.85, 28.28], [-0.23, 0.98, 40.81], [-0.78, 3.21, 40.79], [-1.43, 5.79, 40.29], [-5.03, 2.6, 40.34], [3.22, 4.81, 40.34], [-2.57, 1.3, 39.81], [-4.99, 5.39, 39.81], [0.84, 4.82, 39.91], [-2.96, 3.81, 39.91], [-1.82, 7.41, 38.6], [-0.16, 0.79, 38.4], [-0.76, 3.44, 38.03], [0.13, 6.1, 37.97], [-2.89, 5.27, 37.96], [2.49, 4.73, 37.59], [-4.28, 2.91, 37.61], [1.46, 2.3, 37.35], [-2.27, 1.31, 37.35], [-1.22, 5.11, 36.21], [-1.79, 7.43, 36.15], [-0.2, 1.14, 35.69], [0.71, 3.81, 35.64], [-2.28, 3.01, 35.64], [-3.58, 5.44, 35.24], [0.78, 6.58, 35.2], [-4.66, 3.01, 35.13], [2.82, 5.02, 35.06], [-0.62, 2.76, 33.84], [-1.18, 5.06, 33.76], [-1.79, 7.73, 33.37], [-5.4, 4.45, 33.35], [2.88, 6.59, 33.18], [-3.04, 3.0, 32.97], [1.46, 4.23, 33.01], [0.44, 6.61, 32.71], [-3.33, 5.68, 32.79], [-6.71, 3.46, 31.5], [-0.44, 2.97, 31.39], [-1.38, 5.48, 31.05], [-0.32, 8.07, 30.95], [-3.4, 7.32, 31.02], [-2.24, 1.04, 30.43], [-4.72, 4.92, 30.71], [1.03, 4.87, 30.65], [-2.74, 3.48, 30.6], [-6.93, 3.95, 40.81], [-7.48, 6.19, 40.79], [-8.13, 8.77, 40.29], [-11.73, 5.58, 40.34], [-3.48, 7.78, 40.34], [-9.27, 4.27, 39.81], [1.71, 2.42, 39.81], [-5.86, 7.79, 39.91], [-9.66, 6.79, 39.91], [-8.52, 10.38, 38.6], [-6.86, 3.76, 38.4], [-7.46, 6.42, 38.03], [-6.57, 9.07, 37.97], [-9.59, 8.25, 37.96], [-4.21, 7.7, 37.59], [-10.98, 5.88, 37.61], [-5.24, 5.27, 37.35], [-8.97, 4.29, 37.35], [-7.92, 8.09, 36.21], [-8.49, 10.41, 36.15], [-6.9, 4.12, 35.69], [-5.99, 6.78, 35.64], [-8.98, 5.98, 35.64], [-10.3, 8.42, 35.21], [-5.96, 9.57, 35.23], [-11.35, 5.98, 35.06], [-3.91, 7.97, 35.09], [-7.35, 5.76, 33.84], [-7.89, 8.06, 33.78], [-8.41, 10.71, 33.34], [-12.1, 7.42, 33.26], [-3.9, 9.58, 33.32], [-9.74, 6.03, 32.86], [-5.34, 7.21, 32.96], [-6.29, 9.59, 32.65], [-9.99, 8.66, 32.72], [0.09, 0.62, 31.3], [-7.31, 5.77, 31.39], [-8.09, 8.33, 30.99], [-7.06, 11.04, 30.81], [-10.02, 10.44, 30.98], [-4.68, 9.66, 30.66], [-11.14, 7.85, 30.64], [-5.77, 7.36, 30.42], [-9.39, 6.21, 30.22]], "relaxed_positions_A": [[-6.18, 5.84, 7.19], [-7.86, 7.85, 8.1], [-6.12, 9.83, 9.22], [-8.36, 5.94, 11.11], [-5.65, 7.93, 12.12], [-8.34, 9.92, 13.15], [-6.11, 5.95, 14.97], [-7.88, 7.93, 15.99], [-6.11, 9.92, 17.02], [-8.34, 5.95, 18.83], [-5.65, 7.93, 19.86], [-8.34, 9.92, 20.89], [-6.11, 5.95, 22.7], [-7.88, 7.93, 23.73], [-6.16, 9.94, 24.75], [-8.86, 6.18, 27.48], [-6.02, 7.66, 27.59], [-8.55, 9.86, 28.83], [-1.72, 5.84, 7.19], [-3.4, 7.85, 8.1], [-6.12, 3.88, 9.22], [-3.89, 5.94, 11.11], [-1.18, 7.93, 12.12], [-8.34, 3.97, 13.15], [-1.64, 5.95, 14.97], [-3.42, 7.93, 15.99], [-6.11, 3.97, 17.02], [-3.87, 5.95, 18.83], [-1.18, 7.93, 19.86], [-8.34, 3.97, 20.89], [-1.64, 5.95, 22.7], [-3.42, 7.93, 23.73], [-6.16, 4.04, 24.76], [-4.08, 5.94, 26.43], [-1.87, 7.01, 28.9], [-3.76, 9.48, 28.2], [-10.65, 5.84, 7.19], [1.07, 1.9, 8.1], [2.82, 3.88, 9.22], [-12.83, 5.94, 11.11], [-10.12, 7.93, 12.12], [0.59, 3.97, 13.15], [-10.57, 5.95, 14.97], [1.05, 1.98, 15.99], [2.83, 3.97, 17.02], [-12.81, 5.95, 18.83], [-10.12, 7.93, 19.86], [0.59, 3.97, 20.89], [-10.57, 5.95, 22.7], [1.05, 1.98, 23.73], [2.91, 3.96, 24.69], [-13.15, 6.08, 26.73], [-11.23, 8.22, 27.94], [0.08, 4.19, 28.29], [2.75, 5.84, 7.19], [-3.4, 1.9, 8.1], [-1.65, 3.88, 9.22], [0.57, 5.94, 11.11], [-1.18, 1.98, 12.12], [-3.87, 3.97, 13.15], [2.83, 5.95, 14.97], [-3.42, 1.98, 15.99], [-1.64, 3.97, 17.02], [0.59, 5.95, 18.83], [-1.18, 1.98, 19.86], [-3.87, 3.97, 20.89], [2.83, 5.95, 22.7], [-3.42, 1.98, 23.73], [-1.66, 4.06, 24.8], [0.41, 6.1, 26.22], [-1.98, 1.5, 27.74], [-4.48, 3.79, 28.32], [-0.25, 1.01, 40.85], [-0.8, 3.24, 40.83], [-1.45, 5.82, 40.33], [-5.05, 2.63, 40.38], [3.2, 4.84, 40.38], [-2.59, 1.33, 39.85], [-5.01, 5.43, 39.85], [0.82, 4.85, 39.95], [-2.97, 3.85, 39.95], [-1.84, 7.44, 38.63], [-0.17, 0.82, 38.43], [-0.77, 3.47, 38.07], [0.12, 6.13, 38.0], [-2.9, 5.31, 37.99], [2.48, 4.76, 37.62], [-4.29, 2.94, 37.65], [1.45, 2.33, 37.38], [-2.28, 1.34, 37.38], [-1.24, 5.14, 36.24], [-1.81, 7.47, 36.19], [-0.21, 1.18, 35.72], [0.69, 3.84, 35.68], [-2.3, 3.04, 35.68], [-3.59, 5.49, 35.26], [0.75, 6.61, 35.22], [-4.67, 3.04, 35.16], [2.8, 5.03, 35.09], [-0.63, 2.76, 33.88], [-1.19, 5.06, 33.79], [-1.72, 7.74, 33.38], [-5.41, 4.46, 33.38], [2.89, 6.58, 33.2], [-3.05, 2.97, 32.99], [1.45, 4.24, 33.04], [0.45, 6.6, 32.74], [-3.33, 5.67, 32.8], [-6.65, 3.46, 31.51], [-0.44, 2.94, 31.44], [-1.46, 5.42, 31.03], [-0.3, 7.98, 30.92], [-3.41, 7.33, 31.06], [-2.17, 1.01, 30.38], [-4.67, 4.86, 30.76], [0.99, 4.9, 30.69], [-2.72, 3.39, 30.6], [-6.95, 3.98, 40.85], [-7.5, 6.22, 40.83], [-8.15, 8.8, 40.33], [-11.75, 5.61, 40.38], [-3.5, 7.81, 40.38], [-9.29, 4.3, 39.85], [1.69, 2.45, 39.85], [-5.88, 7.82, 39.95], [-9.67, 6.82, 39.95], [-8.54, 10.41, 38.63], [-6.87, 3.79, 38.43], [-7.47, 6.45, 38.07], [-6.58, 9.1, 38.0], [-9.6, 8.28, 37.99], [-4.22, 7.73, 37.62], [-10.99, 5.92, 37.65], [-5.25, 5.31, 37.38], [-8.98, 4.32, 37.38], [-7.94, 8.12, 36.24], [-8.51, 10.44, 36.19], [-6.91, 4.15, 35.72], [-6.01, 6.81, 35.68], [-9.0, 6.01, 35.68], [-10.3, 8.46, 35.23], [-5.98, 9.6, 35.24], [-11.36, 6.0, 35.09], [-3.93, 8.0, 35.15], [-7.38, 5.75, 33.88], [-7.91, 8.04, 33.8], [-8.35, 10.73, 33.35], [-12.09, 7.43, 33.29], [-3.88, 9.56, 33.34], [-9.75, 5.99, 32.85], [-5.33, 7.21, 33.03], [-6.29, 9.55, 32.63], [-9.98, 8.64, 32.73], [0.13, 0.59, 31.32], [-7.26, 5.8, 31.43], [-8.1, 8.34, 31.0], [-7.05, 11.0, 30.79], [-10.05, 10.4, 31.01], [-4.61, 9.72, 30.69], [-11.15, 7.82, 30.65], [-5.78, 7.46, 30.52], [-9.38, 6.22, 30.21]], "largest_force_eV_per_A": 0.05}, "notes_on_the_results": {"warnings": ["The joined cell has rearranged, moving an atom of Te in Te by 1.7 Å, and another search could end elsewhere."]}, "run_times": ["structure search with the learned potential PET-MAD and D3 (162 atoms): 305 s on 16 vCPUs (AMD EPYC).", "r²SCAN+rVV10 potentials and edges of a bulk crystal in our DFT code (3 atoms): 4 s on 16 vCPUs (AMD EPYC).", "HSE06 band edges of a bulk crystal in our DFT code (3 atoms): 7 s on 16 vCPUs (AMD EPYC).", "r²SCAN+rVV10 relaxation of a slab in our DFT code, 3 runs (72 to 162 atoms): 132 to 694 s each on 16 vCPUs (Intel Xeon).", "r²SCAN+rVV10 single point of a slab in our DFT code, 3 runs (72 to 162 atoms): 165 to 557 s each on 16 vCPUs (Intel Xeon)."]}